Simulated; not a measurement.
{"material": "P-3m1 Ge₂As₂Te₅(0001) on P-3m1 SrMg₂Bi₂(0001)", "family": "junctions of semiconductors and insulators", "design": {"substrate": "SrMg2Bi2", "film": "Ge2As2Te5", "fit": 1}, "method": "One abrupt interface between two stoichiometric slabs in vacuum, at 0 K, with the film strained to the substrate. Indices are on the axes of each space group's standard setting. Each crystal was relaxed beforehand in r²SCAN+rVV10 in VASP. The learned potential PET-MAD ranked its faces and endings, and with D3 chose the arrangement, and but for magnetic metals and some other magnets set the film's thinning and inner displacements and each slab's far face, which DFT holds as they are. r²SCAN+rVV10 in our DFT code (PAW, 480 eV, dipole correction) relaxed up to 6 Å on each side of the interface, and the same atoms of each slab alone, for up to three pairs of endings. The values are those of the pair with the highest work of separation less the cost of its two cuts, which is the potential's less what the bare slabs gain in DFT. Band edges are those of the unstrained bulk crystals in HSE06, plus any spin–orbit shift, lined up by the atoms' potentials in each slab's middle, and followed to the interface along any field there. The spin–orbit shifts of SrMg₂Bi₂ and Ge₂As₂Te₅ are HSE06's own, on that build. They're how far the whole zone's edges move, against the mean potential, when the coupling is turned on.", "check_against_measurements": {"summary": "The valence offsets were compared with published measurements on 103 pairs, whatever face was measured, and the conduction offsets on 40, many of them derived from measured gaps. They were 0.91 and 0.93 eV off (root mean square). Half of the valence offsets were within 0.38 eV, but 19 missed by over 1 eV, and the worst by 3.9 eV. Sorted afterwards, those with a face that is said to be made neutral by a partly filled plane, or with a warning of a field, did no better than predicting no change, and those with a gap of over 6 eV were about 1.2 eV off. The work and the dipole are unchecked. About a fifth of the library was added after this comparison: most of its magnets, ordered alloys and semimetals, every crystal of over 24 atoms, and those with Pr, Nd or a noble gas.", "properties": {"valence offset": {"bar": "missed, with a mean error in a change of 0.92 eV, against a bar of 0.35 and 1.76 for predicting no change", "least_change_taken_as_resolved": "0.95 eV"}, "conduction offset": {"bar": "missed, with a mean error in a change of 0.70 eV, against a bar of 0.35 and 1.42 for predicting no change", "least_change_taken_as_resolved": "0.95 eV"}}}, "warnings": ["Nothing tests how far the two crystals would react in time, or whether this interface could be grown. Other faces, endings or oxygen contents can give very different values."], "caution": "Some of these results are doubtful; see the notes after them.", "substrate": {"formula": "SrMg2Bi2", "space_group": "P-3m1", "lattice_lengths_A": [4.796, 4.796, 7.939], "face": "(0001)", "cells_in_the_ending": 1, "outer_planes_before_relaxing": "Mg, Bi at 1.0 Å, Sr at 3.0 Å", "on_the_relaxed_bare_face": "each element's outermost atom lies at a depth of 0.0 Å for Mg, 0.6 Å for Bi and 2.7 Å for Sr", "hse06_gap_eV": 0.48, "r2scan_rvv10_gap_without_spin_orbit_coupling_eV": 1.14, "spin_orbit_coupling_included": true, "bare_ionisation_energy_eV": 3.39, "bare_electron_affinity_eV": 2.91}, "film": {"formula": "Ge2As2Te5", "space_group": "P-3m1", "lattice_lengths_A": [4.111, 4.111, 16.885], "face": "(0001)", "cells_in_the_ending": 1, "outer_planes_before_relaxing": "Te, As at 1.5 Å", "on_the_relaxed_bare_face": "each element's outermost atom lies at a depth of 0.0 Å for Te, 1.5 Å for As and 5.1 Å for Ge", "note": "The lattice lengths are the unstrained crystal's, and the bare levels the strained film's.", "hse06_gap_eV": 0.41, "r2scan_rvv10_gap_without_spin_orbit_coupling_eV": 0.33, "spin_orbit_coupling_included": true, "bare_ionisation_energy_eV": 4.76, "bare_electron_affinity_eV": 4.35}, "fit": "4 cells of Ge₂As₂Te₅(0001) on 3 of SrMg₂Bi₂(0001), with [2-1-10] along [1-100], in 59.8 Å² and 117 atoms; the film is strained by +1.0% and +1.0% in the plane and −0.7% along its normal", "values": {"valence_offset_eV": null, "conduction_offset_eV": null, "work_of_separation_J_per_m2": 0.52, "shortest_distance_across_A": 2.94, "interface_dipole_eV": null, "alignment": null}, "standard_errors": {"valence_offset_eV": null, "conduction_offset_eV": null, "interface_dipole_eV": null}, "definitions": {"valence_offset_eV": "The film's valence edge less the substrate's.", "conduction_offset_eV": "The film's conduction edge less the substrate's.", "work_of_separation_J_per_m2": "The energy to part the interface into two relaxed slabs, with the film still strained.", "shortest_distance_across_A": "The shortest distance between an atom of the substrate and one of the film.", "interface_dipole_eV": "How far joining raises the film's levels against the substrate's, from where a common vacuum level puts them.", "standard_errors": "Rough allowances for tied endings, a field in a slab, charge in r²SCAN's bands or a semimetal's gap on the k-mesh. They aren't statistical, and leave out the method's own error."}, "search": ["the learned potential PET-MAD, with D3's dispersion, relaxed 32 placings, and has a work of separation of 0.61 J/m² for this one", "SrMg₂Bi₂ ends, before relaxing and in one cell of its face, in Mg, Bi at 1.0 Å, Sr at 3.0 Å", "Ge₂As₂Te₅ ends, before relaxing and in one cell of its face, in Te, As at 1.5 Å"], "other_endings": [], "bonding": "shortest distance across 2.94 Å (Te–Mg, the film's atom first); contacts within 1.17 times their covalent radii and 0.7 Å of both atoms' shortest: Te–Mg 5.0 per nm² at 2.94 Å", "structure": {"cell_A": [[0.0, 8.307, 0.0], [-7.194, -4.153, 0.0], [0.0, 0.0, 69.12]], "symbols": "Mg Bi Sr Bi Mg Mg Bi Sr Bi Mg Mg Bi Sr Bi Mg Mg Bi Sr Bi Mg Mg Bi Sr Bi Mg Mg Bi Sr Bi Mg Mg Bi Sr Bi Mg Mg Bi Sr Bi Mg Mg Bi Sr Bi Mg Te As Te Ge Te Ge Te As Te Te As Te Ge Te Ge Te As Te Te As Te Ge Te Ge Te As Te Te As Te Ge Te Ge Te As Te Te As Te Ge Te Ge Te As Te Te As Te Ge Te Ge Te As Te Te As Te Ge Te Ge Te As Te Te As Te Ge Te Ge Te As Te", "substrate_atoms": 45, "positions_from_the_learned_potential_A": [[-2.4, 1.39, 7.27], [-4.8, 2.77, 7.84], [-4.79, 0.0, 9.97], [-2.4, 1.38, 12.0], [-4.8, 2.77, 12.96], [-2.4, 1.38, 14.95], [-4.8, 2.77, 15.91], [-4.8, 0.0, 17.92], [-2.4, 1.38, 19.94], [-4.8, 2.77, 20.9], [-2.4, 1.38, 22.89], [-4.8, 2.77, 23.85], [-4.79, -0.0, 25.88], [-2.42, 1.36, 27.86], [-4.78, 2.78, 28.77], [-4.8, -2.77, 7.27], [-0.0, 2.77, 7.84], [-7.19, -4.15, 9.97], [-4.8, -2.77, 12.0], [-0.0, 2.77, 12.96], [-4.8, -2.77, 14.95], [-0.0, 2.77, 15.91], [0.0, 0.0, 17.92], [-4.8, -2.77, 19.94], [-0.0, 2.77, 20.9], [-4.8, -2.77, 22.89], [-0.0, 2.77, 23.85], [-7.19, 4.15, 25.93], [-4.8, -2.74, 27.86], [-0.02, 2.77, 28.77], [-0.0, 5.54, 7.27], [-2.4, -1.38, 7.84], [-2.39, 4.16, 9.97], [-0.0, 5.54, 12.0], [-2.4, 6.92, 12.96], [-0.0, 5.54, 14.95], [-2.4, 6.92, 15.91], [-2.4, 4.15, 17.92], [-0.0, 5.54, 19.94], [-2.4, 6.92, 20.9], [-0.0, 5.54, 22.89], [-2.4, 6.92, 23.85], [-2.4, 4.15, 25.93], [-7.16, 1.37, 27.86], [-2.39, 6.9, 28.77], [-3.6, 2.07, 61.85], [-6.01, 2.06, 60.31], [-4.79, 4.15, 58.5], [-3.61, 2.06, 56.82], [-6.0, 2.07, 55.06], [-4.8, 4.14, 53.29], [-3.6, 2.07, 51.61], [-6.01, 2.06, 49.75], [-4.8, 4.14, 48.23], [-3.6, 2.07, 45.11], [-6.01, 2.06, 43.6], [-4.8, 4.14, 41.74], [-3.61, 2.06, 40.06], [-6.0, 2.07, 38.29], [-4.8, 4.14, 36.53], [-3.63, 2.1, 34.81], [-5.79, 2.08, 33.06], [-4.79, 4.0, 31.42], [-3.6, 6.22, 61.85], [-6.01, -2.09, 60.31], [-4.79, -0.01, 58.5], [-3.61, 6.21, 56.82], [-6.0, -2.09, 55.06], [-4.8, -0.01, 53.29], [-3.6, 6.22, 51.61], [-6.01, -2.09, 49.75], [-4.8, -0.01, 48.23], [-3.6, 6.22, 45.11], [-6.01, -2.09, 43.6], [-4.8, -0.01, 41.74], [-3.61, 6.21, 40.06], [-6.0, -2.09, 38.29], [-4.8, -0.01, 36.53], [-3.55, 6.22, 34.81], [-6.13, -1.92, 33.07], [-4.79, -0.01, 31.48], [-7.19, -0.01, 61.85], [-2.41, 4.14, 60.31], [-1.2, 6.22, 58.5], [-0.01, 4.14, 56.82], [-2.4, 4.14, 55.06], [-1.21, 6.22, 53.29], [-0.0, 4.14, 51.61], [-2.41, 4.14, 49.75], [-1.2, 6.22, 48.23], [-0.0, 4.14, 45.11], [-2.41, 4.14, 43.6], [-1.2, 6.22, 41.74], [-0.01, 4.14, 40.06], [-2.4, 4.14, 38.29], [-1.21, 6.22, 36.53], [-0.02, 4.1, 34.81], [-2.4, 4.12, 32.88], [-1.33, 6.28, 31.42], [-7.19, 4.15, 61.85], [-2.41, -0.02, 60.31], [-1.2, 2.07, 58.5], [-0.01, 8.29, 56.82], [-2.4, -0.01, 55.06], [-1.21, 2.06, 53.29], [-0.0, 8.3, 51.61], [-2.41, -0.01, 49.75], [-1.2, 2.06, 48.23], [-0.0, 8.3, 45.11], [-2.41, -0.02, 43.6], [-1.2, 2.07, 41.74], [-0.01, 8.29, 40.06], [-2.4, -0.01, 38.29], [-1.21, 2.06, 36.53], [-7.19, 4.15, 34.83], [-2.49, -0.22, 33.06], [-1.08, 2.14, 31.42]], "relaxed_positions_A": [[-2.4, 1.39, 7.27], [-4.8, 2.77, 7.84], [-4.79, 0.0, 9.97], [-2.4, 1.38, 12.0], [-4.8, 2.77, 12.96], [-2.4, 1.38, 14.95], [-4.8, 2.77, 15.91], [-4.8, 0.0, 17.92], [-2.4, 1.38, 19.94], [-4.8, 2.77, 20.9], [-2.4, 1.38, 22.89], [-4.8, 2.77, 23.85], [-4.79, 0.0, 25.85], [-2.41, 1.36, 27.92], [-4.77, 2.77, 28.73], [-4.8, -2.77, 7.27], [-0.0, 2.77, 7.84], [-7.19, -4.15, 9.97], [-4.8, -2.77, 12.0], [0.0, 2.77, 12.96], [-4.8, -2.77, 14.95], [0.0, 2.77, 15.91], [0.0, 0.0, 17.92], [-4.8, -2.77, 19.94], [0.0, 2.77, 20.9], [-4.8, -2.77, 22.89], [0.0, 2.77, 23.85], [-7.19, 4.15, 25.88], [-4.81, -2.74, 27.91], [-0.0, 2.79, 28.73], [-0.0, 5.54, 7.27], [-2.4, -1.38, 7.84], [-2.39, 4.16, 9.97], [0.0, 5.54, 12.0], [-2.4, 6.92, 12.96], [0.0, 5.54, 14.95], [-2.4, 6.92, 15.91], [-2.4, 4.15, 17.92], [0.0, 5.54, 19.94], [-2.4, 6.92, 20.9], [0.0, 5.54, 22.89], [-2.4, 6.92, 23.85], [-2.4, 4.16, 25.88], [-7.16, 1.39, 27.92], [-2.41, 6.9, 28.73], [-3.6, 2.05, 61.89], [-6.02, 2.04, 60.35], [-4.8, 4.12, 58.54], [-3.61, 2.04, 56.86], [-6.0, 2.04, 55.09], [-4.81, 4.12, 53.33], [-3.61, 2.04, 51.64], [-6.01, 2.04, 49.79], [-4.81, 4.12, 48.27], [-3.61, 2.04, 45.15], [-6.01, 2.04, 43.63], [-4.81, 4.12, 41.78], [-3.61, 2.04, 40.09], [-6.0, 2.04, 38.33], [-4.81, 4.12, 36.57], [-3.63, 2.11, 34.83], [-5.75, 2.06, 33.07], [-4.78, 4.03, 31.39], [-3.6, 6.2, 61.89], [-6.02, -2.12, 60.35], [-4.8, -0.03, 58.54], [-3.61, 6.19, 56.86], [-6.0, -2.11, 55.09], [-4.81, -0.04, 53.33], [-3.61, 6.2, 51.64], [-6.01, -2.11, 49.79], [-4.81, -0.04, 48.27], [-3.61, 6.2, 45.15], [-6.01, -2.12, 43.63], [-4.81, -0.03, 41.78], [-3.61, 6.19, 40.09], [-6.0, -2.11, 38.33], [-4.81, -0.04, 36.57], [-3.55, 6.21, 34.86], [-6.18, -1.93, 33.11], [-4.78, -0.01, 31.53], [-7.2, -0.03, 61.89], [-2.42, 4.11, 60.35], [-1.2, 6.2, 58.54], [-0.02, 4.12, 56.86], [-2.41, 4.12, 55.09], [-1.22, 6.19, 53.33], [-0.01, 4.12, 51.64], [-2.42, 4.12, 49.79], [-1.21, 6.19, 48.27], [-0.01, 4.12, 45.15], [-2.42, 4.11, 43.63], [-1.21, 6.2, 41.78], [-0.02, 4.12, 40.09], [-2.41, 4.12, 38.33], [-1.22, 6.19, 36.57], [-0.01, 4.1, 34.84], [-2.41, 4.1, 32.78], [-1.32, 6.27, 31.38], [-7.2, 4.12, 61.89], [-2.42, -0.04, 60.35], [-1.2, 2.05, 58.54], [-0.02, 8.27, 56.86], [-2.41, -0.03, 55.09], [-1.22, 2.04, 53.33], [-0.01, 8.27, 51.64], [-2.42, -0.04, 49.79], [-1.21, 2.04, 48.27], [-0.01, 8.27, 45.15], [-2.42, -0.04, 43.63], [-1.21, 2.04, 41.78], [-0.02, 8.27, 40.09], [-2.41, -0.03, 38.33], [-1.22, 2.04, 36.57], [-7.19, 4.16, 34.89], [-2.52, -0.29, 33.1], [-1.08, 2.13, 31.38]], "largest_force_eV_per_A": 0.017}, "notes_on_the_results": {"warnings": ["The comparison with measurements had no search of the whole zone, and took every spin–orbit shift from r²SCAN, so it doesn't test how the edges of SrMg₂Bi₂ and Ge₂As₂Te₅ are found here."], "why_null": "Values of valence_offset_eV, conduction_offset_eV, interface_dipole_eV and alignment that aren't known to be sound are left out."}, "run_times": ["structure search with the learned potential PET-MAD and D3 (117 atoms): 157 s on 16 vCPUs (Intel Xeon).", "r²SCAN+rVV10 potentials and edges of a bulk crystal in our DFT code, 2 runs (5 to 9 atoms): 5 to 10 s each on 16 vCPUs (AMD EPYC, Intel Xeon).", "HSE06 band edges of a bulk crystal in our DFT code, 2 runs (5 to 9 atoms): 10 to 16 s each on 16 vCPUs (AMD EPYC, Intel Xeon).", "r²SCAN+rVV10 relaxation of a slab in our DFT code, 3 runs (45 to 117 atoms): 37 to 461 s each on 16 vCPUs (Intel Xeon).", "r²SCAN+rVV10 single point of a slab in our DFT code, 3 runs (45 to 117 atoms): 82 to 998 s each on 16 vCPUs (Intel Xeon).", "HSE06 band edges of SrMg₂Bi₂, at listed points and over the zone, in our DFT code (5 atoms): 22 s on 16 vCPUs (Intel Xeon).", "HSE06 band edges of SrMg₂Bi₂ over the zone, without and with spin–orbit coupling, each started from r²SCAN, in our DFT code (5 atoms): 219 s on 16 vCPUs (Intel Xeon).", "HSE06 band edges of Ge₂As₂Te₅, at listed points and over the zone, in our DFT code (9 atoms): 25 s on 16 vCPUs (AMD EPYC).", "HSE06 band edges of Ge₂As₂Te₅ over the zone, without and with spin–orbit coupling, each started from r²SCAN, in our DFT code (9 atoms): 273 s on 16 vCPUs (Intel Xeon)."]}